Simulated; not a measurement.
{"formula": "Sc(SeO3)(OH)", "space_group": "P-1", "property": "band gap", "method": {"name": "HSE06, without phonons or spin–orbit coupling, but for the values that name the coupling", "program": "dft", "known_error": "In our tests on crystals other than halides to which it gave 4 to 6 eV, HSE06 missed 14 measured band gaps by 0.4 eV on average, nearly always too narrow, and 28 edges of absorption by as much, either way."}, "structure": {"cell": {"a": 5.682, "b": 7.932, "c": 8.065, "alpha": 88.14, "beta": 79.24, "gamma": 82.07}, "sites": [["Sc", "2i", 0.0961, 0.0185, 0.1878], ["Sc", "2i", 0.3124, 0.6858, 0.4821], ["H", "2i", 0.1499, 0.2277, 0.4013], ["H", "2i", 0.4889, 0.0905, 0.7145], ["Se", "2i", 0.0967, 0.3687, 0.7667], ["Se", "2i", 0.44, 0.7312, 0.876], ["O", "2i", 0.0006, 0.2024, 0.3715], ["O", "2i", 0.1451, 0.5596, 0.3203], ["O", "2i", 0.1433, 0.1595, 0.7164], ["O", "2i", 0.175, 0.8662, 0.9562], ["O", "2i", 0.3306, 0.4426, 0.6234], ["O", "2i", 0.3499, 0.8758, 0.3046], ["O", "2i", 0.348, 0.1716, 0.0624], ["O", "2i", 0.4717, 0.7825, 0.6688]], "relaxed_in": "r²SCAN", "starting_structure": "a guess, made by putting other elements into another crystal's structure, and relaxing or resizing it with learned potentials"}, "values": {"band_gap_eV": 5.69, "gap_type": "direct", "valence_top_at": "Γ", "conduction_bottom_at": "Γ", "least_direct_gap_eV": 5.69, "band_gap_with_spin_orbit_eV": 5.69}, "ground_state": {"method": "r²SCAN", "program": "dft", "energy_above_hull_meV_per_atom": 0, "band_gap_eV": 4.52, "magnetic_order": "none"}, "notes_on_the_results": {"notes": ["Spin–orbit coupling doesn't change the gap in r²SCAN on this structure, and so is taken not to change HSE06's."]}, "run_times": {"this_property": ["HSE06 single point with band energies (28 atoms, 18 k-points, bands at 6 k-points): 42 s on 16 vCPUs (Intel Xeon).", "r²SCAN+SOC single point with band energies (28 atoms, 32 k-points, with a search for the band edges over many further k-points): 48 s on 16 vCPUs (Intel Xeon).", "Together these used 24 vCPU-minutes.", "Of these, the runs added for a study of the band edges with spin–orbit coupling (methods run: r²SCAN+SOC) used 13 vCPU-minutes.", "A calculation may also rest on runs that weren't added for it."]}}